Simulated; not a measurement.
{"property": "nucleation of a metal on a surface: a small cluster, flat against heaped", "metal": "Fe", "atoms": 3, "substrate": "β-Si₃N₄(10-10) with 4.5 NH₂ and 4.5 NH per nm²", "series": ["Fe clusters on β-Si₃N₄(10-10) with 4.5 NH₂ and 4.5 NH per nm², by the number of atoms", "Clusters of 3 atoms on β-Si₃N₄(10-10) with 4.5 NH₂ and 4.5 NH per nm², by the metal", "Clusters of 3 Fe atoms, by the substrate"], "slab": "The slab was cut from the bulk crystal, with six planes of Si. Its lowest layers are held at the bulk's places, and their cut bonds are capped with H. Its top was annealed with the learned potential PET-MAD-S 1.6, and r²SCAN+rVV10 then chose among several forms. Its cell has 120 atoms.", "method": "Plane-wave PAW DFT, with a dipole correction, a 2×2 k-mesh and 0.03 eV of Gaussian smearing, from which the energies are extrapolated to none. r²SCAN+rVV10 (cutoff 510 eV) chose the structures. PBEsol (510 eV) and rev-vdW-DF2 (510 eV) relaxed those again wherever they give a value, with no wider search. All are on r²SCAN+rVV10's lattice. In the DFT code each final energy had a search for lower electronic states with collinear spins, which doesn't try every magnetic order. There is no spin–orbit, zero-point or thermal term, and no vibrations were calculated. The free atom is in each method's lowest state, which needn't be the real atom's.", "search": "The learned potentials PET-MAD-S v1.6.0 and PET-OMat-S v1.0.0 (with D3) and a third one relaxed 410 random, grown and altered starts, and any that split or came within 4.3 Å of its periodic image was dropped. r²SCAN+rVV10 at 450 eV on a 1×1 k-mesh shifted off Γ began to relax 19 of their low structures, and went on with 8, of which 3 had the full settings. A potential also chose some of the relaxations' steps, but every structure here ends on DFT's own forces (at most 0.06 eV/Å, or 0.08 in the other relaxed methods).", "definitions": "A cluster is heaped if an atom sits on top of others, or stands over 1.2 Å above one and clearly further from the slab, so an upright one counts. Any other is called flat, and can be tilted, puckered or even three-dimensional. Either may be a saddle. One under which a bond of the slab has parted counts apart, as reacted. Reactions, alloying and defects weren't searched for. But for their difference, the energies are of the lower of flat and heaped, and a positive binding is a gain.", "known_errors": "This method missed our own marks against measurements. In r²SCAN+rVV10, dimers' binding on metals had a median error of 47% (0.09 eV; always guessing the measured median gives 34%), too strong in 6 of 14, with the right sign in 10 of 11 changes over 0.1 eV. Lone atoms' binding, nearly all on metals, had a median error of 26% (0.53 eV; always guessing the measured median gives 15%), too strong in 21 of 26, with the right sign in 48 of 62 changes over 0.1 eV. Whether the flat cluster of six is the lower gave the observed wetting in 50 of 59 pairs, and wrongly said 'wets' in 9 and 'does not wet' in 0, while guessing that metals alone are wetted gets 50. No nitride, silica or passivated face was among these. A search of twice the effort from another seed, on 25 random pairs of this sort, ended over 0.1 eV lower for 8 of 129 structures and as much higher for 1 (by at most 1.2 eV, or 11% of that one's binding against free atoms). It found 6 forms that the first hadn't, and missed 3. With a denser mesh (and a metal one layer thicker) or a wider sheet, the binding per atom of 12 clusters of four against free atoms moved by at most 0.09 eV (2%). Heaped less flat moved by at most 0.11 eV (10% of its mean size), but for one case whose new search missed the lowest heap, by 2.0 eV.", "doubts": ["Some of these results are doubtful; see the notes after them."], "note": "Its flat form's atoms differ in height by 1.2 Å, so that form isn't a level layer.", "energies_eV": {"heaped less flat, for the whole cluster (positive if flat is lower)": {"r²SCAN+rVV10": -0.05, "PBEsol": 0.21, "rev-vdW-DF2": 0.14}, "binding per atom, against lone adatoms": {"r²SCAN+rVV10": 0.98, "PBEsol": 1.8, "rev-vdW-DF2": 1.38}, "binding of the last atom, against a lone adatom": {"r²SCAN+rVV10": 1.99, "PBEsol": 3.05, "rev-vdW-DF2": 2.2}, "energy per atom over the bulk metal": {"r²SCAN+rVV10": 2.64, "PBEsol": 2.67, "rev-vdW-DF2": 2.55}, "binding per atom, against free atoms": {"r²SCAN+rVV10": 2.25, "PBEsol": 2.99, "rev-vdW-DF2": 2.48}}, "agreement_on_the_sign": {"heaped less flat, for the whole cluster (positive if flat is lower)": "too close to tell, as a value is within 0.05 eV of zero", "binding per atom, against lone adatoms": "all 3 methods agree"}, "reacted_over_the_lowest_intact_in_r²SCAN+rVV10_eV": -0.3, "structures_in_r²SCAN+rVV10": {"surface_cell_ang": [[11.56, 0.0], [-1.57, 11.45]], "flat": {"shape": "planar", "raised_atoms": 0, "distances_between_neighbours_ang": [2.26, 2.31, 2.34], "each_atom's_nearest_in_the_slab_ang": ["N 2.08, N 2.19, Si 2.31", "N 2.28, N 2.32, N 2.39, H 2.54", "N 2.04"], "heights_over_the_clean_slab's_highest_atom_but_H_ang": [0.45, -0.72, 0.32], "largest_move_of_a_slab_atom_but_H_ang": 1.25, "bader_charge_e": 0.55, "atoms'_Hirshfeld_moments_muB": [2.6, 2.9, 2.6], "moment_of_the_cell_muB": 8.0, "highest_filled_and_lowest_empty_level_on_the_mesh_from_the_vacuum_eV": [-2.41, -1.53], "binding_within_the_cluster_lifted_off_and_frozen_eV": 4.29, "binding_of_that_frozen_cluster_to_the_slab_eV": 2.4, "distance_to_its_periodic_image_ang": 9.6, "atoms_from_its_middle_ang": ["Fe 1.28 -0.13 0.43", "Fe -0.58 -0.94 -0.74", "Fe -0.70 1.06 0.31"], "nearest_slab_atoms_ang": ["N -1.08 3.05 0.02", "N 3.22 -0.76 0.03", "N 2.06 1.91 0.20", "N -0.23 -2.63 -2.23", "Si 1.23 1.30 -1.39", "N 0.26 0.19 -2.59", "N -2.43 -0.74 -2.25", "H -2.96 -0.39 -1.46", "H 3.83 -0.11 0.52", "H -0.37 3.61 0.50", "H 0.35 -3.22 -1.63", "Si 0.82 -1.39 -2.94", "H -1.99 3.43 0.32", "Si -1.40 0.50 -2.93", "H 3.54 -1.68 0.31", "H 1.62 2.60 0.79", "H 3.06 2.10 0.14", "Si -0.91 3.21 -1.74", "Si 3.42 -0.59 -1.73", "N -2.00 2.06 -2.44", "N 2.88 0.96 -2.15", "N 0.70 2.87 -2.14"]}, "heaped": {"shape": "planar", "raised_atoms": 1, "distances_between_neighbours_ang": [2.2, 2.28, 2.33], "each_atom's_nearest_in_the_slab_ang": ["N 2.19, H 2.20, N 2.22", "N 2.10", "H 2.55"], "heights_over_the_clean_slab's_highest_atom_but_H_ang": [-0.58, 0.82, 1.09], "largest_move_of_a_slab_atom_but_H_ang": 0.33, "bader_charge_e": 0.09, "atoms'_Hirshfeld_moments_muB": [3.0, 3.2, 3.6], "moment_of_the_cell_muB": 10.0, "highest_filled_and_lowest_empty_level_on_the_mesh_from_the_vacuum_eV": [-2.99, -2.01], "binding_within_the_cluster_lifted_off_and_frozen_eV": 4.28, "binding_of_that_frozen_cluster_to_the_slab_eV": 2.45, "distance_to_its_periodic_image_ang": 9.3, "atoms_from_its_middle_ang": ["Fe 0.00 0.81 -1.02", "Fe -1.13 -0.46 0.37", "Fe 1.13 -0.36 0.65"], "nearest_slab_atoms_ang": ["N -2.38 -1.96 -0.39", "N -1.10 1.76 -2.66", "H 1.45 -0.60 -1.86", "N 1.06 -0.16 -2.71", "H -1.80 2.26 -2.11", "H -3.33 -1.76 -0.06", "H -2.04 -2.87 -0.07", "H 1.93 2.64 -0.16", "H -3.86 0.33 0.04", "H 0.03 -3.15 0.06", "N 1.58 2.59 -2.90", "H 3.75 1.16 -0.15", "Si -2.35 -1.91 -2.15", "Si -0.04 2.96 -3.36", "Si 2.14 1.03 -3.36", "Si -2.02 0.67 -3.69", "Si 0.16 -1.26 -3.70"]}, "reacted": {"shape": "planar", "distances_between_neighbours_ang": [2.21, 2.34, 2.53], "each_atom's_nearest_in_the_slab_ang": ["H 1.75, N 2.05, N 2.07", "H 1.73, N 2.10", "H 1.84, N 2.04, N 2.26"], "heights_over_the_clean_slab's_highest_atom_but_H_ang": [0.62, -0.19, 0.48], "slab_bonds_parted": {"H–N": 1}, "largest_move_of_a_slab_atom_but_H_ang": 0.3, "bader_charge_e": 1.16, "atoms'_Hirshfeld_moments_muB": [2.7, 2.6, 2.8], "moment_of_the_cell_muB": 8.0, "highest_filled_and_lowest_empty_level_on_the_mesh_from_the_vacuum_eV": [-2.42, -1.66], "distance_to_its_periodic_image_ang": 9.1, "atoms_from_its_middle_ang": ["Fe 1.22 -0.05 0.32", "Fe -0.49 -1.19 -0.49", "Fe -0.73 1.24 0.18"], "nearest_slab_atoms_ang": ["H -0.35 -0.36 1.01", "N 1.14 1.91 -0.29", "N 3.21 -0.06 -0.26", "H -1.26 -1.15 -2.44", "N -0.43 -1.82 -2.50", "N -1.21 3.40 -0.29", "H 3.60 0.75 0.22", "H -0.53 3.84 0.33", "H 1.52 2.68 0.25", "H 3.76 -0.88 0.03", "H -2.70 0.03 -1.61", "H -2.12 3.78 0.00", "Si 0.74 -0.70 -3.19", "Si 1.23 2.04 -1.96", "N -2.49 -0.04 -2.61", "N 0.21 0.91 -2.83", "Si 3.38 0.13 -2.01", "H 1.52 -3.69 -1.60"]}}, "lone_adatom": {"binding_against_the_free_atom_eV": {"r²SCAN+rVV10": 1.27, "PBEsol": 1.18, "rev-vdW-DF2": 1.1}, "in_r²SCAN+rVV10": {"each_atom's_nearest_in_the_slab_ang": ["N 2.07"], "heights_over_the_clean_slab's_highest_atom_but_H_ang": [0.84], "largest_move_of_a_slab_atom_but_H_ang": 0.3, "bader_charge_e": 0.0, "atoms'_Hirshfeld_moments_muB": [3.9], "moment_of_the_cell_muB": 4.0, "highest_filled_and_lowest_empty_level_on_the_mesh_from_the_vacuum_eV": [-3.53, -1.5]}}, "free_atom's_unpaired_electrons": {"r²SCAN+rVV10": 4.0, "PBEsol": 4.0, "rev-vdW-DF2": 4.0, "HSE06+D3(BJ)": 4.0}, "bulk_metal_cohesive_energy_eV": {"r²SCAN+rVV10": 4.88, "PBEsol": 5.66, "rev-vdW-DF2": 5.03}, "clean_slab_in_r²SCAN+rVV10": {"band_edges_from_the_vacuum_on_a_2x2_mesh_through_Gamma_eV": [-4.8, -0.71]}, "other_runs": "Those of the lone adatom, the clean slab and the other references are in this pair's record of two atoms, and each smaller cluster's in its own.", "notes_on_the_results": {"doubts": ["Under the lone adatom, a slab atom over 4.5 Å away moved by 1.3 Å, so its energy may include a change of the surface itself.", "Under the heaped cluster of 2, a slab atom over 4.5 Å away moved by 0.9 Å, so its energy may include a change of the surface itself.", "An atom of the heaped cluster of 2 lies 0.7 Å below the slab's highest atom but H, and so in the surface or a hollow of it.", "Under the flat cluster, a slab atom over 4.5 Å away moved by 1.1 Å, so its energy may include a change of the surface itself.", "An atom of the flat cluster lies 0.7 Å below the slab's highest atom but H, and so in the surface or a hollow of it.", "Under the heaped cluster, a slab atom over 4.5 Å away moved by 1.0 Å, so its energy may include a change of the surface itself.", "With 1 and 3 Fe a reacted structure lies lower in r²SCAN+rVV10, so the intact ones that the energies use are only metastable.", "The program questioned the state or energy of the flat cluster of 2 in HSE06+D3(BJ) (lost_charge_order)."]}, "run_times": ["relaxations with a learned potential, and not DFT, 4 runs (123 atoms): 1 to 25 s each on one shared H100.", "search for a cluster's structures on the learned potential PET-MAD-S v1.6.0 (123 atoms): 1,658 s on 8 vCPUs (AMD EPYC).", "search for a cluster's structures on the learned potential PET-OMat-S v1.0.0 (123 atoms): 1,238 s on 8 vCPUs (AMD EPYC).", "r²SCAN+rVV10 points of a first look at a cluster, in the DFT code, 7 runs (123 atoms): 12 to 14 s each on one H100.", "r²SCAN+rVV10 points of a first look at a cluster (first steps chosen on PET-MAD-S v1.6.0, corrected to them), in the DFT code, 8 runs (123 atoms): 22 to 33 s each on one H100.", "r²SCAN+rVV10 points of a first look at a cluster (first steps chosen on PET-OMat-S v1.0.0, corrected to them), in the DFT code, 4 runs (123 atoms): 20 to 24 s each on one H100.", "r²SCAN+rVV10 points that relax a cluster (first steps chosen on PET-MAD-S v1.6.0, corrected to them), in the DFT code, 5 runs (123 atoms): 36 to 75 s each on one H100.", "r²SCAN+rVV10 points that relax a cluster, in the DFT code, 3 runs (123 atoms): 16 to 19 s each on one H100.", "r²SCAN+rVV10 points that relax a cluster, with the search for lower states (first steps chosen on PET-MAD-S v1.6.0, corrected to them), in the DFT code, 3 runs (123 atoms): 60 to 112 s each on one H100.", "r²SCAN+rVV10 points that relax a cluster, with the search for lower states, in the DFT code (123 atoms): 69 s on one H100.", "PBEsol points that relax a cluster, with the search for lower states (first steps chosen on PET-MAD-S v1.6.0, corrected to them), in the DFT code, 2 runs (123 atoms): 73 to 89 s each on one H100.", "rev-vdW-DF2 points that relax a cluster, with the search for lower states (first steps chosen on PET-MAD-S v1.6.0, corrected to them), in the DFT code, 2 runs (123 atoms): 55 to 60 s each on one H100.", "r²SCAN+rVV10 single points of a cluster lifted off its slab, with the search for lower states, in the DFT code, 2 runs (3 atoms): 16 to 25 s each on one H100."]}